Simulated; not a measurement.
{"formula": "BaNi3Al2", "space_group": "P6/mmm", "property": "Bader charges", "method": {"name": "r²SCAN, with Bader's analysis of the density", "program": "our DFT code", "known_error": "In our tests on over 100 crystals, our DFT code's and VASP's mean charges of an element differed by 0.01 e in the median, and by about 0.3 e at most, in perchlorates, where our DFT code's match a calculation with all the electrons."}, "notes": ["A Bader charge is not an oxidation state: in a salt it's usually smaller, and in an alloy it also counts how the atoms share the space.", "Our own script averages the atoms' charges, and gives any maximum of the density on a bond between two like atoms of a non-metal or metalloid to those atoms.", "Electrons between the atoms, as in an electride, count as an atom's unless the density has a maximum there."], "structure": {"cell": {"a": 5.536, "c": 3.753}, "sites": [["Ba", "1a", 0, 0, 0], ["Ni", "3g", 0.5, 0, 0.5], ["Al", "2c", "1/3", "2/3", 0]], "relaxed_in": "r²SCAN", "starting_structure": "a guess, made by putting other elements into a known structure and scaling its cell"}, "values": {"mean_charges_e": {"Ba": 1.09, "Ni": -1.26, "Al": 1.35}, "mean_basin_volumes_Å3": {"Ba": 23.2, "Ni": 19.4, "Al": 9.1}}, "ground_state": {"method": "r²SCAN", "program": "our DFT code", "energy_above_hull_meV_per_atom": 217, "magnetic_order": "none"}, "run_times": {"this_property": ["Our DFT code, r²SCAN single point with Bader charges (6 atoms, 1,053 k-points): 18 s on 4 vCPUs (AMD EPYC)."]}}